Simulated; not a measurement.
{"material": "P-3m1 Mg₃Sb₂(0001) on P-3m1 HfSe₂(0001)", "family": "junctions of semiconductors and insulators", "design": {"substrate": "HfSe2", "film": "Mg3Sb2", "fit": 1}, "method": "One abrupt interface between two stoichiometric slabs in vacuum, at 0 K, with the film strained to the substrate. Indices are on the axes of each space group's standard setting. Each crystal was relaxed beforehand in r²SCAN+rVV10 in VASP. The learned potential PET-MAD ranked its faces and endings, and with D3 chose the arrangement, and but for magnetic metals and some other magnets set the film's thinning and inner displacements and each slab's far face, which DFT holds as they are. r²SCAN+rVV10 in our DFT code (PAW, 480 eV, dipole correction) relaxed up to 6 Å on each side of the interface, and the same atoms of each slab alone, for up to three pairs of endings. The values are those of the pair with the highest work of separation less the cost of its two cuts, which is the potential's less what the bare slabs gain in DFT. Band edges are those of the unstrained bulk crystals in HSE06, plus any spin–orbit shift from r²SCAN in VASP, lined up by the atoms' potentials in each slab's middle, and followed to the interface along any field there.", "check_against_measurements": {"summary": "The valence offsets were compared with published measurements on 103 pairs, whatever face was measured, and the conduction offsets on 40, many of them derived from measured gaps. They were 0.91 and 0.93 eV off (root mean square). Half of the valence offsets were within 0.38 eV, but 19 missed by over 1 eV, and the worst by 3.9 eV. Sorted afterwards, those with a face that is said to be made neutral by a partly filled plane, or with a warning of a field, did no better than predicting no change, and those with a gap of over 6 eV were about 1.2 eV off. The work and the dipole are unchecked. About a fifth of the library was added after this comparison: most of its magnets, ordered alloys and semimetals, every crystal of over 24 atoms, and those with Pr, Nd or a noble gas.", "properties": {"valence offset": {"bar": "missed, with a mean error in a change of 0.92 eV, against a bar of 0.35 and 1.76 for predicting no change", "least_change_taken_as_resolved": "0.95 eV"}, "conduction offset": {"bar": "missed, with a mean error in a change of 0.70 eV, against a bar of 0.35 and 1.42 for predicting no change", "least_change_taken_as_resolved": "0.95 eV"}}}, "warnings": ["Nothing tests how far the two crystals would react in time, or whether this interface could be grown. Other faces, endings or oxygen contents can give very different values."], "caution": "Some of these results are doubtful; see the notes after them.", "substrate": {"formula": "HfSe2", "space_group": "P-3m1", "lattice_lengths_A": [3.755, 3.755, 6.19], "face": "(0001)", "cells_in_the_ending": 1, "outer_planes_before_relaxing": "Se, Hf at 1.6 Å", "on_the_relaxed_bare_face": "each element's outermost atom lies at a depth of 0.0 Å for Se and 1.5 Å for Hf", "hse06_gap_eV": 1.0, "r2scan_rvv10_gap_without_spin_orbit_coupling_eV": 0.78, "spin_orbit_coupling_included": true, "bare_ionisation_energy_eV": 5.87, "bare_electron_affinity_eV": 4.87}, "film": {"formula": "Mg3Sb2", "space_group": "P-3m1", "lattice_lengths_A": [4.559, 4.559, 7.203], "face": "(0001)", "cells_in_the_ending": 1, "outer_planes_before_relaxing": "Mg, Sb at 1.0 Å, Mg at 2.6 Å", "on_the_relaxed_bare_face": "each element's outermost atom lies at a depth of 0.0 Å for Mg and 0.9 Å for Sb", "note": "The lattice lengths are the unstrained crystal's, and the bare levels the strained film's.", "hse06_gap_eV": 0.52, "r2scan_rvv10_gap_without_spin_orbit_coupling_eV": 0.54, "spin_orbit_coupling_included": true, "bare_ionisation_energy_eV": 2.8, "bare_electron_affinity_eV": 2.29}, "fit": "3 cells of Mg₃Sb₂(0001) on 4 of HfSe₂(0001), with [01-10] along [11-20], in 48.8 Å² and 108 atoms; the film is strained by −4.9% and −4.9% in the plane and +3.0% along its normal", "values": {"valence_offset_eV": 1.01, "conduction_offset_eV": 0.53, "work_of_separation_J_per_m2": 0.69, "shortest_distance_across_A": 2.74, "interface_dipole_eV": -2.06, "alignment": "a broken gap (type III), with the lower conduction edge in HfSe₂ and the higher valence edge in Mg₃Sb₂"}, "standard_errors": {"valence_offset_eV": 0.2, "conduction_offset_eV": 0.2, "interface_dipole_eV": 0.2}, "definitions": {"valence_offset_eV": "The film's valence edge less the substrate's.", "conduction_offset_eV": "The film's conduction edge less the substrate's.", "work_of_separation_J_per_m2": "The energy to part the interface into two relaxed slabs, with the film still strained.", "shortest_distance_across_A": "The shortest distance between an atom of the substrate and one of the film.", "interface_dipole_eV": "How far joining raises the film's levels against the substrate's, from where a common vacuum level puts them.", "standard_errors": "Rough allowances for tied endings, a field in a slab, charge in r²SCAN's bands or a semimetal's gap on the k-mesh. They aren't statistical, and leave out the method's own error."}, "search": ["the learned potential PET-MAD, with D3's dispersion, relaxed 32 placings, and has a work of separation of 0.87 J/m² for this one", "HfSe₂ ends, before relaxing and in one cell of its face, in Se, Hf at 1.6 Å", "Mg₃Sb₂ ends, before relaxing and in one cell of its face, in Mg, Sb at 1.0 Å, Mg at 2.6 Å"], "other_endings": [], "bonding": "shortest distance across 2.74 Å (Mg–Se, the film's atom first); contacts within 1.17 times their covalent radii and 0.7 Å of both atoms' shortest: Mg–Se 6.1 per nm² at 2.74–2.77 Å", "structure": {"cell_A": [[7.51, 0.0, 0.0], [-3.755, 6.503, 0.0], [0.0, 0.0, 67.2]], "symbols": "Se Hf Se Se Hf Se Se Hf Se Se Hf Se Se Hf Se Se Hf Se Se Hf Se Se Hf Se Se Hf Se Se Hf Se Se Hf Se Se Hf Se Se Hf Se Se Hf Se Se Hf Se Se Hf Se Mg Sb Mg Sb Mg Mg Sb Mg Sb Mg Mg Sb Mg Sb Mg Mg Sb Mg Sb Mg Mg Sb Mg Sb Mg Mg Sb Mg Sb Mg Mg Sb Mg Sb Mg Mg Sb Mg Sb Mg Mg Sb Mg Sb Mg Mg Sb Mg Sb Mg Mg Sb Mg Sb Mg Mg Sb Mg Sb Mg", "substrate_atoms": 48, "positions_from_the_learned_potential_A": [[1.87, 1.08, 7.62], [3.75, 6.5, 9.18], [-0.0, 2.17, 10.73], [1.88, 1.08, 13.83], [0.0, 0.0, 15.39], [-0.0, 2.17, 16.94], [1.88, 1.08, 20.02], [0.0, 0.0, 21.58], [-0.0, 2.17, 23.13], [1.88, 1.07, 26.21], [3.74, 6.49, 27.72], [0.01, 2.18, 29.31], [-0.0, 4.33, 7.62], [5.63, 3.25, 9.18], [-1.88, 5.42, 10.73], [-0.0, 4.34, 13.83], [-1.88, 3.25, 15.39], [-1.88, 5.42, 16.94], [-0.0, 4.34, 20.02], [-1.88, 3.25, 21.58], [-1.88, 5.42, 23.13], [0.01, 4.32, 26.18], [5.64, 3.24, 27.7], [-1.9, 5.4, 29.32], [5.63, 1.08, 7.62], [-0.0, 6.5, 9.18], [3.75, 2.17, 10.73], [5.63, 1.08, 13.83], [3.75, 0.0, 15.39], [3.75, 2.17, 16.94], [5.63, 1.08, 20.02], [3.75, 0.0, 21.58], [3.75, 2.17, 23.13], [5.63, 1.06, 26.18], [0.02, 6.47, 27.72], [3.78, 2.13, 29.32], [3.75, 4.33, 7.62], [1.87, 3.25, 9.18], [1.88, 5.42, 10.73], [3.75, 4.34, 13.83], [1.88, 3.25, 15.39], [1.88, 5.42, 16.94], [3.75, 4.34, 20.02], [1.88, 3.25, 21.58], [1.88, 5.42, 23.13], [3.76, 4.33, 26.18], [1.9, 3.25, 27.72], [1.88, 5.41, 29.36], [3.16, 3.15, 59.58], [4.41, 0.98, 58.62], [5.67, 3.15, 56.89], [3.16, 3.14, 55.24], [4.41, 0.98, 54.14], [3.16, 3.15, 52.28], [4.41, 0.98, 51.18], [5.66, 3.14, 49.5], [3.16, 3.15, 47.82], [4.41, 0.98, 46.72], [3.16, 3.15, 44.86], [4.41, 0.98, 43.76], [5.66, 3.14, 42.08], [3.16, 3.15, 40.4], [4.41, 0.98, 39.3], [3.16, 3.15, 37.44], [4.41, 0.98, 36.37], [5.66, 3.15, 34.58], [3.14, 3.18, 33.01], [4.39, 1.0, 31.78], [-0.59, 5.31, 59.58], [0.66, 3.15, 58.62], [1.92, 5.31, 56.89], [-0.59, 5.31, 55.24], [0.66, 3.14, 54.14], [-0.59, 5.31, 52.28], [0.66, 3.15, 51.18], [1.91, 5.31, 49.5], [-0.59, 5.31, 47.82], [0.66, 3.14, 46.72], [-0.59, 5.31, 44.86], [0.66, 3.15, 43.76], [1.91, 5.31, 42.08], [-0.59, 5.31, 40.4], [0.66, 3.14, 39.3], [-0.59, 5.31, 37.44], [0.66, 3.14, 36.37], [1.91, 5.31, 34.61], [-0.56, 5.32, 33.02], [0.64, 3.12, 31.83], [6.92, 0.98, 59.58], [4.41, 5.31, 58.62], [1.92, 0.98, 56.89], [6.92, 0.98, 55.24], [4.41, 5.31, 54.14], [6.92, 0.98, 52.28], [4.41, 5.31, 51.18], [1.91, 0.98, 49.5], [6.92, 0.98, 47.82], [4.41, 5.31, 46.72], [6.92, 0.98, 44.86], [4.41, 5.31, 43.76], [1.91, 0.98, 42.08], [6.92, 0.98, 40.4], [4.41, 5.31, 39.3], [6.92, 0.98, 37.44], [4.42, 5.31, 36.37], [1.91, 0.98, 34.58], [6.88, 0.96, 33.03], [-3.08, 5.33, 31.82]], "relaxed_positions_A": [[1.87, 1.08, 7.62], [3.75, 6.5, 9.18], [-0.0, 2.17, 10.73], [1.88, 1.08, 13.83], [0.0, 0.0, 15.39], [0.0, 2.17, 16.94], [1.88, 1.08, 20.02], [0.0, 0.0, 21.58], [0.0, 2.17, 23.13], [1.89, 1.06, 26.19], [3.75, 6.47, 27.71], [0.02, 2.16, 29.31], [-0.0, 4.33, 7.62], [5.63, 3.25, 9.18], [-1.88, 5.42, 10.73], [0.0, 4.34, 13.83], [-1.88, 3.25, 15.39], [-1.88, 5.42, 16.94], [0.0, 4.34, 20.02], [-1.88, 3.25, 21.58], [-1.88, 5.42, 23.13], [0.01, 4.31, 26.17], [5.64, 3.22, 27.71], [-1.89, 5.39, 29.31], [5.63, 1.08, 7.62], [-0.0, 6.5, 9.18], [3.75, 2.17, 10.73], [5.63, 1.08, 13.83], [3.75, 0.0, 15.39], [3.75, 2.17, 16.94], [5.63, 1.08, 20.02], [3.75, 0.0, 21.58], [3.75, 2.17, 23.13], [5.64, 1.06, 26.17], [0.02, 6.47, 27.71], [3.78, 2.12, 29.31], [3.75, 4.33, 7.62], [1.87, 3.25, 9.18], [1.88, 5.42, 10.73], [3.75, 4.34, 13.83], [1.88, 3.25, 15.39], [1.88, 5.42, 16.94], [3.75, 4.34, 20.02], [1.88, 3.25, 21.58], [1.88, 5.42, 23.13], [3.77, 4.31, 26.17], [1.89, 3.24, 27.71], [1.89, 5.39, 29.34], [3.16, 3.15, 59.66], [4.41, 0.98, 58.71], [5.67, 3.15, 56.98], [3.16, 3.15, 55.33], [4.41, 0.98, 54.23], [3.16, 3.15, 52.37], [4.41, 0.98, 51.26], [5.66, 3.15, 49.59], [3.16, 3.15, 47.91], [4.41, 0.98, 46.81], [3.16, 3.15, 44.94], [4.41, 0.98, 43.84], [5.66, 3.15, 42.16], [3.16, 3.15, 40.48], [4.41, 0.98, 39.38], [3.16, 3.15, 37.52], [4.41, 0.99, 36.43], [5.66, 3.16, 34.66], [3.14, 3.18, 33.02], [4.39, 1.0, 31.77], [-0.59, 5.32, 59.66], [0.66, 3.15, 58.71], [1.92, 5.32, 56.98], [-0.59, 5.32, 55.33], [0.66, 3.15, 54.23], [-0.59, 5.32, 52.37], [0.66, 3.15, 51.26], [1.91, 5.32, 49.59], [-0.6, 5.32, 47.91], [0.66, 3.15, 46.81], [-0.59, 5.32, 44.94], [0.66, 3.15, 43.84], [1.91, 5.32, 42.16], [-0.6, 5.32, 40.48], [0.66, 3.15, 39.38], [-0.59, 5.32, 37.52], [0.65, 3.15, 36.42], [1.91, 5.32, 34.7], [-0.56, 5.32, 33.03], [0.63, 3.12, 31.81], [6.92, 0.99, 59.66], [4.41, 5.32, 58.71], [1.92, 0.98, 56.98], [6.92, 0.98, 55.33], [4.41, 5.32, 54.23], [6.91, 0.98, 52.37], [4.41, 5.32, 51.26], [1.91, 0.98, 49.59], [6.91, 0.98, 47.91], [4.41, 5.32, 46.81], [6.91, 0.98, 44.94], [4.41, 5.32, 43.84], [1.91, 0.98, 42.16], [6.91, 0.98, 40.48], [4.41, 5.32, 39.38], [6.91, 0.98, 37.52], [4.42, 5.32, 36.43], [1.91, 0.99, 34.65], [6.88, 0.95, 33.04], [-3.07, 5.33, 31.8]], "largest_force_eV_per_A": 0.011}, "notes_on_the_results": {"warnings": ["In r²SCAN's narrower gaps the two crystals' bands overlap, so charge that passes between them may make the offsets too small."]}, "run_times": ["structure search with the learned potential PET-MAD and D3 (108 atoms): 90 s on 16 vCPUs (AMD EPYC).", "r²SCAN+rVV10 potentials and edges of a bulk crystal in our DFT code, 2 runs (3 to 5 atoms): 3 to 9 s each on 16 vCPUs (AMD EPYC).", "HSE06 band edges of a bulk crystal in our DFT code, 2 runs (3 to 5 atoms): 6 to 8 s each on 16 vCPUs (AMD EPYC).", "r²SCAN+rVV10 relaxation of a slab in our DFT code, 3 runs (48 to 108 atoms): 171 to 1,072 s each on 16 vCPUs (Intel Xeon).", "r²SCAN+rVV10 single point of a slab in our DFT code, 3 runs (48 to 108 atoms): 81 to 650 s each on 16 vCPUs (Intel Xeon)."]}